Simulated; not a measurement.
{"formula": "Mg4Rh3", "space_group": "I4/mmm", "property": "magnetic ground state among collinear orders", "method": {"name": "r²SCAN", "program": "dft", "known_error": "On metals with no moment on V to Ni or in an f shell in our tests, it told rightly whether a magnet has a net moment or is an antiferromagnet in 4 of 7, gave moments to 7 of 18 that have no magnetic order, and made weak magnets' moments several times too large. Its competing phases and elements may have used any of our builds. Put on one zero, their energies agreed within 0.13 meV per atom in nine of ten, but about one magnetic run in fifty ended in another state."}, "structure": {"cell": {"a": 3.131, "c": 22.348}, "sites": [["Mg", "4e", 0, 0, 0.2983], ["Mg", "4e", 0, 0, 0.4318], ["Rh", "2a", 0, 0, 0], ["Rh", "4e", 0, 0, 0.1386]], "relaxed_in": "r²SCAN", "starting_structure": "a guess, made by putting other elements into another crystal's structure, and relaxing or resizing it with learned potentials"}, "values": {"magnetic_order": "none", "kind_of_order_is_decided_in_this_method": true, "net_moment_μB_per_formula_unit": 0.0}, "ground_state": {"method": "r²SCAN", "program": "dft", "energy_above_hull_meV_per_atom": 6}, "notes_on_the_results": {"notes": ["No lower state came from starting with parallel spins."]}}